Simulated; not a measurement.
{"series": "Adsorption of the methylaluminium chlorides on Ir(111), with a quarter layer of O in fcc hollows (2×2)", "what_changes": "the number of Cl", "about": "These values are gathered from the members' own records, and the series may have further members that aren't given here. A pair of members is compared in the methods that have both. The methods disagree on it if two put it in opposite orders, each by more than any stated margin, and it's otherwise too close to tell if one is within that margin. Signs are counted likewise. A percentage is null where the mean size is within the margin. Agreement between methods doesn't show that they're right.", "quantities": [{"quantity": "adsorption energy, in eV", "methods_and_checks": ["Plane-wave PAW DFT, with one adsorbate in a periodic slab's cell. A learned potential proposed the poses, r²SCAN+rVV10 relaxed the best, and the other functionals took its lowest structure, which they relaxed again on metals and left as it was elsewhere, so another form may be lower in them. Each value is for the lowest structure found in which the adsorbate stays whole, counted from the clean slab and the free adsorbate, and is negative for binding. A member that reacted in every start, or in effect in its lowest structure, is missing. Reactions weren't searched for and no barrier was calculated, so a member with no remark on a lower product may be only metastable too. Members can also differ in their cell, as each one's coverage shows, and unlike surfaces in their slab's thickness and in how fully they're ended."], "members": [{"member": "AlMe2Cl", "note": "1.0 per nm²; Al bonded to the surface's O at 1.84 Å; counted from the monomer, though its vapour can be largely dimers; the search also met a lower product of a reaction, at -3.44 eV in r²SCAN+rVV10; its class is unchecked against measurements", "r²SCAN+rVV10": -2.19, "rev-vdW-DF2": -1.89, "vdW-DF2": -1.52}, {"member": "AlMeCl2", "note": "1.0 per nm²; Al bonded to the surface's O at 1.81 Å; counted from the monomer, though its vapour can be largely dimers; the search also met a lower product of a reaction, at -3.23 eV in r²SCAN+rVV10; its class is unchecked against measurements", "r²SCAN+rVV10": -2.25, "rev-vdW-DF2": -1.93, "vdW-DF2": -1.57}, {"member": "AlCl3", "note": "1.0 per nm²; Al bonded to the surface's O at 1.80 Å; counted from the monomer, though its vapour can be largely dimers; its class is unchecked against measurements", "r²SCAN+rVV10": -2.33, "rev-vdW-DF2": -2.0, "vdW-DF2": -1.66}], "agreement": {"margin": 0.05, "all methods": {"on_each_member's_sign": {"agree": 3, "disagree": 0}, "on_each_pair's_order": {"agree": 2, "disagree": 0, "too_close_to_tell": 1}}, "rev-vdW-DF2 against r²SCAN+rVV10": {"on_each_member's_sign": {"agree": 3, "disagree": 0}, "on_each_pair's_order": {"agree": 2, "disagree": 0, "too_close_to_tell": 1}, "mean_difference": 0.317, "mean_absolute_difference_as_percent_of_the_mean_size": 14.0, "mean_absolute_difference_in_changes_between_members_as_percent_of_their_mean_size": 21.4}, "vdW-DF2 against r²SCAN+rVV10": {"on_each_member's_sign": {"agree": 3, "disagree": 0}, "on_each_pair's_order": {"agree": 2, "disagree": 0, "too_close_to_tell": 1}, "mean_difference": 0.673, "mean_absolute_difference_as_percent_of_the_mean_size": 29.8, "mean_absolute_difference_in_changes_between_members_as_percent_of_their_mean_size": 7.1}}}]}